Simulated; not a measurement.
{"property": "segregation of a dopant, solute or vacancy to a planar fault", "host": "InAs", "host_structure": "zinc-blende", "fault": "coherent twin boundary on (1 1 1)", "guest": "Cd on a site of In, at a charge of −1", "series": ["Guests on sites of In at the coherent twin boundary on (1 1 1) in zinc-blende InAs"], "definition": "A segregation energy is that of the cell with the guest at a site, less that with it at the reference, 8.4 Å from the fault's middle. A negative one means that the fault binds the guest. The twin is a rotated one, which keeps the crystal's polarity. The cell has a uniform background of opposite charge, and no free carriers. The record is for this charge alone, which needn't be the stable one. The fault is polar: in r²SCAN an electron's potential energy steps by +0.012 eV across it, as the height rises towards the cation face. So a negative guest lies 0.012 eV higher anywhere above the fault, until free carriers screen the step. Its energies are shifted to count from the crystal on the other side, with the repeated cell's own field taken out. Every method takes r²SCAN's step, so they agree more than they otherwise would.", "method": "r²SCAN, with plane waves and PAW, in a fixed periodic cell of 240 sites, in which the faults lie 18 Å apart and the guest 15.0 Å from its images. The learned potential PET-MAD, which knows no charge, relaxed 20 starts, with the guest or its neighbours pushed off each site. r²SCAN relaxed every atom, from each ideal site, shaken and without symmetry. The plane waves faded out smoothly about a cutoff of 390 eV, with Gaussian smearing of 0.01 eV, and energies are taken to zero width. The k-mesh was 2×2×1, shifted off Γ. The DFT code's search for lower electronic states ran on each final structure, and included magnetic ones. HSE06 and PBEsol repeated the main sites as single points on r²SCAN's structures, at 300 and 300 eV. The structures were scaled by 0.996 for PBEsol, which brings the pure host to that functional's own volume. There is no spin–orbit coupling, and no vibration or temperature. Neighbours are listed out to 3.23 Å, or to 1.22 times the nearest one's distance if that is more.", "known_errors": "No segregation energy has been checked against a measurement. Wider or longer cells moved ten guests' energies by 0.003 eV (3%) on average, and at most by 0.019. A search with about three times the starts, and harder shakes, changed one of 32 cases drawn at random by over 0.01 eV: an interstitial H, by 0.08. None of those guests had a lone pair.", "segregation_energy_on_the_site_nearest_the_fault's_middle_eV": {"r2SCAN": 0.001, "HSE06": 0.001, "PBEsol": 0.003}, "agreement": "Every method is within 0.01 of zero.", "lowest_site_near_the_fault": {"height_ang": -4.86, "segregation_energy_eV": {"r2SCAN": -0.001, "HSE06": -0.001, "PBEsol": 0.0}}, "sites": [{"height_ang": -1.33, "segregation_energy_eV": {"r2SCAN": 0.001, "HSE06": 0.001, "PBEsol": 0.003}, "r2SCAN": {"without_the_guest": {"stacking": "hexagonal", "neighbours_ang": "3 As at 2.647, 1 As at 2.654", "bader_charge_e": 0.85}, "neighbours_ang": "3 As at 2.638, 1 As at 2.646", "move_off_the_site_ang": 0.01, "bader_charge_e": 0.57, "gap_on_a_mesh_that_misses_the_band_edges_eV": 1.07}}, {"height_ang": 2.21, "segregation_energy_eV": {"r2SCAN": 0.018, "HSE06": 0.018, "PBEsol": 0.019}, "r2SCAN": {"without_the_guest": {"stacking": "cubic", "neighbours_ang": "4 As at 2.645", "bader_charge_e": 0.85}, "neighbours_ang": "4 As at 2.637", "move_off_the_site_ang": 0.0, "bader_charge_e": 0.57, "gap_on_a_mesh_that_misses_the_band_edges_eV": 1.07}}, {"height_ang": -4.86, "segregation_energy_eV": {"r2SCAN": -0.001, "HSE06": -0.001, "PBEsol": 0.0}, "r2SCAN": {"without_the_guest": {"stacking": "cubic", "neighbours_ang": "4 As at 2.645", "bader_charge_e": 0.85}, "neighbours_ang": "4 As at 2.635", "move_off_the_site_ang": 0.0, "bader_charge_e": 0.57, "gap_on_a_mesh_that_misses_the_band_edges_eV": 1.08}}, {"height_ang": 5.73, "segregation_energy_eV": {"r2SCAN": 0.013}, "r2SCAN": {"without_the_guest": {"stacking": "cubic", "neighbours_ang": "4 As at 2.645", "bader_charge_e": 0.84}, "neighbours_ang": "4 As at 2.635", "move_off_the_site_ang": 0.0, "bader_charge_e": 0.56, "gap_on_a_mesh_that_misses_the_band_edges_eV": 1.08}}, {"height_ang": -8.38, "role": "the reference", "stands_at_eV": 0.0, "r2SCAN": {"without_the_guest": {"stacking": "cubic", "neighbours_ang": "4 As at 2.645", "bader_charge_e": 0.84}, "neighbours_ang": "4 As at 2.635", "move_off_the_site_ang": 0.0, "bader_charge_e": 0.56, "gap_on_a_mesh_that_misses_the_band_edges_eV": 1.08}}], "clean_fault_r2SCAN": {"energy_mJ_per_m2": 13.7, "expansion_along_the_normal_ang": 0.008, "volume_for_each_site_ang3": 28.51}, "perfect_crystal_r2SCAN": {"space_group": "F-43m (216)", "unstrained_cell_to_which_the_indices_refer": {"a_ang": 6.109, "b_ang": 6.109, "c_ang": 6.109, "alpha": 90.0, "beta": 90.0, "gamma": 90.0}, "bulk_modulus_at_fixed_shape_and_sites_GPa": 57, "unstrained_gap_eV": 0.09}, "structures_r2SCAN": {"about": "The atoms are those nearest the guest, in Å from it, with z along the fault's normal.", "cell_ang": [[12.959, -7.482, 0.0], [0.0, 14.964, 0.0], [0.0, 0.0, 35.287]], "at_a_height_of_-1.33_ang": ["Cd 0.000 0.000 0.000", "As 2.150 1.242 -0.889", "As -0.001 -2.484 -0.889", "As -2.152 1.242 -0.889", "As -0.001 0.000 2.646", "In 2.132 1.231 3.531", "In 4.304 0.029 -0.029", "In 2.127 -3.741 -0.029", "In 2.177 3.714 -0.029", "In -2.128 -3.742 -0.028", "In -0.001 -2.463 3.531", "In -4.305 0.029 -0.029", "In -2.134 1.231 3.530", "In -2.177 3.714 -0.029", "In 2.174 1.256 -3.504", "In -0.001 -2.511 -3.504", "In -2.175 1.256 -3.503"], "at_the_reference": ["Cd 0.000 0.000 0.000", "As 2.151 1.242 -0.877", "As -0.001 -2.485 -0.877", "As -2.152 1.242 -0.877", "As -0.001 0.000 2.638", "In -2.132 -1.230 3.525", "In 2.131 -1.230 3.525", "In 0.000 2.462 3.525", "In 2.174 1.256 -3.493", "In -0.001 -2.512 -3.493", "In -2.176 1.256 -3.492", "In 4.304 0.028 -0.021", "In 2.128 -3.741 -0.021", "In 2.176 3.714 -0.021", "In -2.129 -3.741 -0.021", "In -4.305 0.028 -0.021", "In -2.176 3.714 -0.021"]}, "run_times": ["r²SCAN relaxation of the perfect crystal, in the DFT code (2 atoms): 10 s on 8 vCPUs (AMD EPYC).", "r²SCAN relaxation of a fault, with single points of it and of the perfect crystal, in the DFT code, 2 runs (20 to 40 atoms): 141 to 866 s each on 16 vCPUs (AMD EPYC, Intel Xeon).", "a search of a guest's sites and forms on the learned potential PET-MAD (240 atoms): 109 s on 16 vCPUs (AMD EPYC).", "r²SCAN runs of the wide cell without a guest, in the DFT code, 2 runs (240 atoms): 107 to 528 s each on 16 vCPUs (AMD EPYC, AMD EPYC 9755).", "r²SCAN relaxation and single point of a guest at one site, in the DFT code, 5 runs (240 atoms): 1,319 to 4,636 s each on 16 vCPUs (AMD EPYC, Intel Xeon).", "HSE06 single points on r²SCAN's structures, in the DFT code (240 atoms): 159 s on one H100.", "PBEsol search for the perfect crystal's volume, in the DFT code (2 atoms): 4 s on 8 vCPUs (AMD EPYC).", "PBEsol single points on r²SCAN's structures, in the DFT code, 4 runs (240 atoms): 403 to 924 s each on 16 vCPUs (AMD EPYC, Intel Xeon)."]}